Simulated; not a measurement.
{"material": "Fd-3m Ge(110) on Fd-3m ZnAl₂S₄(110)", "family": "junctions of semiconductors and insulators", "design": {"substrate": "ZnAl2S4", "film": "Ge", "fit": 1}, "method": "One abrupt interface between two stoichiometric slabs in vacuum, at 0 K, with the film strained to the substrate. Indices are on the axes of each space group's standard setting. Each crystal was relaxed beforehand in r²SCAN+rVV10 in VASP. The learned potential PET-MAD ranked its faces and endings, and with D3 chose the arrangement, and but for magnetic metals and some other magnets set the film's thinning and inner displacements and each slab's far face, which DFT holds as they are. r²SCAN+rVV10 in our DFT code (PAW, 480 eV, dipole correction) relaxed up to 6 Å on each side of the interface, and the same atoms of each slab alone, for up to three pairs of endings. The values are those of the pair with the highest work of separation less the cost of its two cuts, which is the potential's less what the bare slabs gain in DFT. Band edges are those of the unstrained bulk crystals in HSE06, plus any spin–orbit shift from r²SCAN in VASP, lined up by the atoms' potentials in each slab's middle, and followed to the interface along any field there.", "check_against_measurements": {"summary": "The valence offsets were compared with published measurements on 103 pairs, whatever face was measured, and the conduction offsets on 40, many of them derived from measured gaps. They were 0.91 and 0.93 eV off (root mean square). Half of the valence offsets were within 0.38 eV, but 19 missed by over 1 eV, and the worst by 3.9 eV. Sorted afterwards, those with a face that is said to be made neutral by a partly filled plane, or with a warning of a field, did no better than predicting no change, and those with a gap of over 6 eV were about 1.2 eV off. The work and the dipole are unchecked. About a fifth of the library was added after this comparison: most of its magnets, ordered alloys and semimetals, every crystal of over 24 atoms, and those with Pr, Nd or a noble gas.", "properties": {"valence offset": {"bar": "missed, with a mean error in a change of 0.92 eV, against a bar of 0.35 and 1.76 for predicting no change", "least_change_taken_as_resolved": "0.95 eV"}, "conduction offset": {"bar": "missed, with a mean error in a change of 0.70 eV, against a bar of 0.35 and 1.42 for predicting no change", "least_change_taken_as_resolved": "0.95 eV"}}}, "known_limit": "Our DFT code often warns that a k-mesh, which is shifted off Γ, lacks the crystal's symmetry. For 107 bulk crystals with that warning, the HSE06 gaps were within 0.1 eV of VASP's. Its effect on the slabs is untested.", "warnings": ["Nothing tests how far the two crystals would react in time, or whether this interface could be grown. Other faces, endings or oxygen contents can give very different values."], "caution": "Some of these results are doubtful; see the notes after them.", "substrate": {"formula": "ZnAl2S4", "space_group": "Fd-3m", "lattice_lengths_A": [9.982, 9.982, 9.982], "face": "(110)", "cells_in_the_ending": 1, "outer_planes_before_relaxing": "AlS₂, Zn₂Al₂S₄ at 1.9 Å (the cut goes through a plane of Al₂S₄, and leaves it partly filled, with AlS₂)", "on_the_relaxed_bare_face": "each element's outermost atom lies at a depth of 0.0 Å for S, 0.8 Å for Al and 1.8 Å for Zn", "hse06_gap_eV": 3.41, "r2scan_rvv10_gap_without_spin_orbit_coupling_eV": 2.87, "spin_orbit_coupling_included": true, "bare_ionisation_energy_eV": 7.51, "bare_electron_affinity_eV": 4.1}, "film": {"formula": "Ge", "space_group": "Fd-3m", "lattice_lengths_A": [5.658, 5.658, 5.658], "face": "(110)", "cells_in_the_ending": 1, "outer_planes_before_relaxing": "Ge₂, Ge₂ at 2.0 Å", "note": "The lattice lengths are the unstrained crystal's, and the bare levels the strained film's.", "hse06_gap_eV": 0.67, "r2scan_rvv10_gap_without_spin_orbit_coupling_eV": 0.44, "spin_orbit_coupling_included": true, "bare_ionisation_energy_eV": 4.61, "bare_electron_affinity_eV": 3.94}, "fit": "3 cells of Ge(110) on 1 of ZnAl₂S₄(110), with [1-1-2] along [1-10], in 70.5 Å² and 156 atoms; the film is strained by +1.9% and +1.9% in the plane and −0.9% along its normal", "values": {"valence_offset_eV": 2.37, "conduction_offset_eV": -0.37, "work_of_separation_J_per_m2": 0.88, "shortest_distance_across_A": 2.29, "interface_dipole_eV": -0.53, "alignment": "straddling (type I), with the lower conduction edge in Ge and the higher valence edge in Ge"}, "standard_errors": {}, "definitions": {"valence_offset_eV": "The film's valence edge less the substrate's.", "conduction_offset_eV": "The film's conduction edge less the substrate's.", "work_of_separation_J_per_m2": "The energy to part the interface into two relaxed slabs, with the film still strained.", "shortest_distance_across_A": "The shortest distance between an atom of the substrate and one of the film.", "interface_dipole_eV": "How far joining raises the film's levels against the substrate's, from where a common vacuum level puts them."}, "search": ["the learned potential PET-MAD, with D3's dispersion, relaxed 32 placings, and has a work of separation of 0.85 J/m² for this one", "ZnAl₂S₄ ends, before relaxing and in one cell of its face, in AlS₂, Zn₂Al₂S₄ at 1.9 Å (the cut goes through a plane of Al₂S₄, and leaves it partly filled, with AlS₂)", "Ge ends, before relaxing and in one cell of its face, in Ge₂, Ge₂ at 2.0 Å", "the far face of Ge, away from the interface, is capped with hydrogen, which the count of atoms includes"], "other_endings": [], "bonding": "shortest distance across 2.29 Å (Ge–S, the film's atom first); contacts within 1.17 times their covalent radii and 0.7 Å of both atoms' shortest: Ge–S 2.8 per nm² at 2.29–2.37 Å, Ge–Al 2.8 per nm² at 2.68–2.70 Å", "structure": {"cell_A": [[7.058, 0.0, 0.0], [0.0, 9.982, 0.0], [0.0, 0.0, 57.6]], "symbols": "S Al S Zn Zn Al Al S S S S S S Al Al S S Zn Zn Al Al S S S S S S Al Al S S Zn Zn Al Al S S S S S S Al Al S S Zn Zn Al Al S S S S S S Al Al S S Zn Zn Al Al S S S S S S Al Al S S Zn Zn Al Al S S S S S Al S Ge Ge Ge Ge Ge Ge Ge Ge Ge Ge Ge Ge Ge Ge Ge Ge Ge Ge Ge Ge Ge Ge H H Ge Ge Ge Ge Ge Ge Ge Ge Ge Ge Ge Ge Ge Ge Ge Ge Ge Ge Ge Ge Ge Ge H H Ge Ge Ge Ge Ge Ge Ge Ge Ge Ge Ge Ge Ge Ge Ge Ge Ge Ge Ge Ge Ge Ge H H", "substrate_atoms": 84, "positions_from_the_learned_potential_A": [[7.06, 0.9, 6.66], [7.05, 8.89, 7.45], [7.05, 6.54, 7.14], [7.06, 2.34, 8.47], [3.53, 9.71, 9.31], [5.54, 6.06, 8.94], [1.51, 6.06, 8.95], [1.7, 8.53, 8.93], [1.84, 3.85, 8.65], [5.36, 8.53, 8.93], [5.21, 3.85, 8.65], [7.06, 6.34, 10.66], [3.53, 6.12, 10.28], [3.53, 3.75, 10.27], [7.06, 8.76, 10.69], [7.06, 1.15, 10.65], [3.53, 1.41, 10.69], [3.53, 7.4, 12.27], [7.06, 4.83, 12.45], [1.75, 1.3, 12.32], [5.31, 1.3, 12.32], [5.12, 3.66, 12.28], [5.38, 8.84, 12.36], [1.93, 3.66, 12.28], [1.67, 8.83, 12.36], [3.53, 1.34, 13.96], [7.06, 1.16, 13.96], [0.0, 8.73, 14.09], [3.53, 3.74, 14.09], [3.53, 6.15, 14.22], [7.06, 6.33, 14.22], [7.06, 2.5, 15.85], [3.53, 0.0, 15.85], [5.29, 6.24, 15.85], [1.76, 6.24, 15.85], [1.63, 8.64, 15.85], [1.89, 3.84, 15.85], [5.42, 8.64, 15.85], [5.16, 3.84, 15.85], [0.0, 6.33, 17.49], [3.53, 6.15, 17.49], [3.53, 3.74, 17.61], [0.0, 8.73, 17.61], [7.06, 1.16, 17.74], [3.53, 1.34, 17.74], [3.53, 7.49, 19.38], [0.0, 4.99, 19.38], [1.76, 1.25, 19.38], [5.29, 1.25, 19.38], [5.16, 3.65, 19.38], [5.42, 8.83, 19.38], [1.89, 3.65, 19.38], [1.63, 8.83, 19.38], [3.53, 1.34, 21.01], [0.0, 1.16, 21.01], [0.0, 8.73, 21.14], [3.53, 3.74, 21.14], [3.53, 6.15, 21.27], [0.0, 6.33, 21.27], [0.01, 2.48, 22.89], [3.54, 9.84, 22.78], [5.29, 6.26, 22.9], [1.77, 6.27, 22.9], [1.6, 8.64, 22.95], [1.87, 3.85, 22.89], [5.47, 8.64, 22.95], [5.18, 3.84, 22.9], [7.05, 6.34, 24.57], [3.53, 6.16, 24.54], [3.51, 3.77, 24.63], [0.02, 8.74, 24.85], [0.02, 1.2, 24.87], [3.51, 1.34, 24.61], [3.57, 7.64, 26.36], [0.05, 4.6, 25.98], [1.92, 1.1, 26.26], [5.12, 1.15, 26.24], [5.16, 3.54, 26.39], [5.46, 8.94, 26.52], [1.97, 3.58, 26.44], [1.62, 8.83, 26.57], [3.45, 1.37, 28.06], [3.76, 3.95, 28.34], [4.35, 6.26, 28.12], [1.45, 4.29, 49.66], [6.22, 3.42, 49.66], [5.0, 4.28, 47.73], [5.03, 6.76, 47.73], [1.48, 4.28, 45.75], [6.2, 3.44, 45.75], [5.01, 4.28, 43.77], [2.67, 3.44, 43.77], [1.48, 4.28, 41.79], [6.2, 3.44, 41.79], [5.01, 4.28, 39.8], [5.02, 6.76, 39.8], [1.48, 4.28, 37.82], [6.2, 3.44, 37.82], [5.01, 4.28, 35.84], [2.67, 3.44, 35.84], [1.47, 4.26, 33.86], [6.2, 3.43, 33.87], [5.03, 4.23, 31.88], [4.98, 6.73, 31.87], [1.49, 4.19, 29.77], [6.0, 3.35, 29.81], [2.15, 3.79, 50.93], [5.52, 3.92, 50.94], [3.81, 7.62, 49.66], [1.52, 6.75, 49.66], [0.3, 7.61, 47.73], [0.32, 0.1, 47.73], [3.83, 7.61, 45.75], [1.49, 6.76, 45.75], [0.3, 7.61, 43.77], [5.02, 6.76, 43.77], [3.83, 7.61, 41.79], [1.49, 6.76, 41.79], [0.3, 7.61, 39.8], [0.32, 0.11, 39.8], [3.83, 7.61, 37.82], [1.49, 6.76, 37.82], [0.3, 7.61, 35.84], [5.02, 6.76, 35.84], [3.82, 7.61, 33.85], [1.48, 6.76, 33.85], [0.21, 7.68, 31.92], [0.34, 0.18, 31.76], [3.69, 7.54, 29.89], [1.49, 6.57, 30.23], [4.51, 7.12, 50.93], [0.81, 7.25, 50.94], [6.16, 0.97, 49.66], [3.87, 0.09, 49.66], [2.65, 0.95, 47.73], [2.68, 3.43, 47.73], [6.18, 0.95, 45.75], [3.85, 0.11, 45.75], [2.65, 0.95, 43.77], [0.32, 0.11, 43.77], [6.18, 0.95, 41.79], [3.85, 0.11, 41.79], [2.65, 0.95, 39.8], [2.67, 3.44, 39.8], [6.18, 0.95, 37.82], [3.85, 0.11, 37.82], [2.65, 0.95, 35.84], [0.32, 0.11, 35.84], [6.23, 0.95, 33.82], [3.87, 0.12, 33.84], [2.71, 0.93, 31.82], [2.65, 3.44, 31.86], [6.52, 0.89, 29.55], [4.17, 0.09, 29.92], [6.86, 0.46, 50.93], [3.16, 0.59, 50.94]], "relaxed_positions_A": [[7.06, 0.9, 6.66], [7.05, 8.89, 7.45], [7.05, 6.54, 7.14], [7.06, 2.34, 8.47], [3.53, 9.71, 9.31], [5.54, 6.06, 8.94], [1.51, 6.06, 8.95], [1.7, 8.53, 8.93], [1.84, 3.85, 8.65], [5.36, 8.53, 8.93], [5.21, 3.85, 8.65], [7.06, 6.34, 10.66], [3.53, 6.12, 10.28], [3.53, 3.75, 10.27], [7.06, 8.76, 10.69], [7.06, 1.15, 10.65], [3.53, 1.41, 10.69], [3.53, 7.4, 12.27], [7.06, 4.83, 12.45], [1.75, 1.3, 12.32], [5.31, 1.3, 12.32], [5.12, 3.66, 12.28], [5.38, 8.84, 12.36], [1.93, 3.66, 12.28], [1.67, 8.83, 12.36], [3.53, 1.34, 13.96], [7.06, 1.16, 13.96], [0.0, 8.73, 14.09], [3.53, 3.74, 14.09], [3.53, 6.15, 14.22], [7.06, 6.33, 14.22], [7.06, 2.5, 15.85], [3.53, 0.0, 15.85], [5.29, 6.24, 15.85], [1.76, 6.24, 15.85], [1.63, 8.64, 15.85], [1.89, 3.84, 15.85], [5.42, 8.64, 15.85], [5.16, 3.84, 15.85], [0.0, 6.33, 17.49], [3.53, 6.15, 17.49], [3.53, 3.74, 17.61], [0.0, 8.73, 17.61], [7.06, 1.16, 17.74], [3.53, 1.34, 17.74], [3.53, 7.49, 19.38], [0.0, 4.99, 19.38], [1.76, 1.25, 19.38], [5.29, 1.25, 19.38], [5.16, 3.65, 19.38], [5.42, 8.83, 19.38], [1.89, 3.65, 19.38], [1.63, 8.83, 19.38], [3.53, 1.34, 21.01], [0.0, 1.16, 21.01], [0.0, 8.73, 21.14], [3.53, 3.74, 21.14], [3.53, 6.15, 21.27], [0.0, 6.33, 21.27], [0.0, 2.48, 22.92], [3.54, 9.87, 22.82], [5.29, 6.26, 22.91], [1.77, 6.26, 22.91], [1.6, 8.64, 22.94], [1.88, 3.84, 22.89], [5.47, 8.64, 22.94], [5.17, 3.83, 22.9], [7.05, 6.33, 24.57], [3.52, 6.15, 24.55], [3.5, 3.76, 24.64], [0.01, 8.74, 24.86], [0.01, 1.19, 24.89], [3.52, 1.33, 24.65], [3.57, 7.64, 26.37], [0.03, 4.6, 26.0], [1.91, 1.1, 26.29], [5.13, 1.15, 26.31], [5.15, 3.56, 26.4], [5.46, 8.92, 26.53], [1.96, 3.58, 26.44], [1.62, 8.83, 26.57], [3.45, 1.36, 28.08], [3.81, 3.96, 28.39], [4.37, 6.27, 28.15], [1.46, 4.31, 49.65], [6.23, 3.43, 49.66], [5.01, 4.3, 47.72], [5.03, 6.78, 47.72], [1.48, 4.3, 45.74], [6.2, 3.45, 45.74], [5.01, 4.3, 43.76], [2.68, 3.45, 43.76], [1.48, 4.3, 41.78], [6.2, 3.45, 41.78], [5.01, 4.3, 39.8], [5.03, 6.78, 39.8], [1.48, 4.3, 37.81], [6.2, 3.45, 37.82], [5.01, 4.3, 35.83], [2.68, 3.45, 35.83], [1.47, 4.27, 33.86], [6.2, 3.43, 33.89], [5.05, 4.25, 31.9], [4.99, 6.73, 31.92], [1.5, 4.18, 29.75], [6.0, 3.37, 29.82], [2.16, 3.81, 50.93], [5.52, 3.93, 50.93], [3.81, 7.64, 49.65], [1.52, 6.76, 49.66], [0.3, 7.62, 47.72], [0.33, 0.12, 47.72], [3.84, 7.62, 45.74], [1.5, 6.78, 45.74], [0.31, 7.62, 43.76], [5.03, 6.78, 43.76], [3.84, 7.62, 41.78], [1.5, 6.78, 41.78], [0.31, 7.62, 39.8], [0.32, 0.13, 39.8], [3.84, 7.62, 37.81], [1.5, 6.78, 37.82], [0.31, 7.62, 35.83], [5.03, 6.78, 35.83], [3.82, 7.64, 33.86], [1.49, 6.76, 33.84], [0.19, 7.73, 31.91], [0.33, 0.22, 31.74], [3.71, 7.54, 29.93], [1.52, 6.53, 30.32], [4.51, 7.14, 50.93], [0.82, 7.26, 50.93], [6.16, 0.98, 49.65], [3.87, 0.11, 49.66], [2.66, 0.97, 47.72], [2.68, 3.45, 47.72], [6.19, 0.97, 45.74], [3.85, 0.13, 45.74], [2.66, 0.97, 43.76], [0.32, 0.13, 43.76], [6.19, 0.97, 41.78], [3.85, 0.13, 41.78], [2.66, 0.97, 39.8], [2.68, 3.45, 39.8], [6.19, 0.97, 37.81], [3.85, 0.13, 37.82], [2.66, 0.97, 35.83], [0.32, 0.13, 35.83], [6.23, 0.96, 33.81], [3.87, 0.14, 33.84], [2.71, 0.95, 31.81], [2.68, 3.47, 31.9], [6.49, 0.92, 29.53], [4.16, 0.08, 29.94], [6.86, 0.48, 50.93], [3.17, 0.61, 50.93]], "largest_force_eV_per_A": 0.077}, "notes_on_the_results": {"warnings": ["ZnAl₂S₄'s bare levels, and so the dipole, are those of its partly filled plane, and may be far from a real surface's. So may the line-up, where the crystals hardly bond.", "Alone, the slab of Ge has states deep in its gap, as a face that isn't fully reconstructed does. Its bare levels, the dipole and the work may therefore be far from a real surface's, and so may the line-up where the crystals hardly bond."]}, "run_times": ["structure search with the learned potential PET-MAD and D3 (156 atoms): 574 s on 16 vCPUs (AMD EPYC).", "r²SCAN+rVV10 potentials and edges of a bulk crystal in our DFT code, 2 runs (2 to 14 atoms): 3 to 11 s each on 16 vCPUs (AMD EPYC, Intel Xeon).", "HSE06 band edges of a bulk crystal in our DFT code, 2 runs (2 to 14 atoms): 4 to 12 s each on 16 vCPUs (AMD EPYC).", "r²SCAN+rVV10 relaxation of a slab in our DFT code, 3 runs (72 to 156 atoms): 43 to 419 s each on 16 vCPUs (AMD EPYC, Intel Xeon).", "r²SCAN+rVV10 single point of a slab in our DFT code, 3 runs (72 to 156 atoms): 48 to 205 s each on 16 vCPUs (Intel Xeon)."]}